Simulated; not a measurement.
{"property": "nucleation of a metal on a surface: a small cluster, flat against heaped", "metal": "Re", "atoms": 6, "substrate": "Pt(111)", "series": ["Re clusters on Pt(111), by the number of atoms", "Clusters of 6 atoms on Pt(111), by the metal", "Clusters of 6 Re atoms, by the substrate"], "slab": "The slab was cut from the bulk crystal, and its lowest 32 atoms are held. Its cell has 64 atoms.", "method": "Plane-wave PAW DFT, with a dipole correction, a 3×3 k-mesh and 0.15 eV of Gaussian smearing, from which the energies are extrapolated to none. r²SCAN+rVV10 (cutoff 570 eV) chose the structures. RPBE (420 eV) and PBEsol (420 eV) relaxed those again wherever they give a value, with no wider search. Each of these has its own lattice constant. In the DFT code each final energy had a search for lower electronic states with collinear spins, which doesn't try every magnetic order. There is no spin–orbit, zero-point or thermal term, and no vibrations were calculated. The free atom is in each method's lowest state, which needn't be the real atom's.", "search": "The learned potentials PET-MAD-S v1.6.0 and PET-OMat-S v1.0.0 (with D3) relaxed 240 random, grown and altered starts, and any that split or came within 4.3 Å of its periodic image was dropped. r²SCAN+rVV10 at 450 eV on a 2×2 k-mesh shifted off Γ began to relax 17 of their low structures, and went on with 6, of which 3 had the full settings. A potential also chose some of the relaxations' steps, but every structure here ends on DFT's own forces (at most 0.06 eV/Å, or 0.08 in the other relaxed methods).", "definitions": "A cluster is heaped if an atom sits on top of others, or stands over 1.2 Å above one and clearly further from the slab, so an upright one counts. Any other is called flat, and can be tilted, puckered or even three-dimensional. Either may be a saddle. One under which a bond of the slab has parted counts apart, as reacted. Reactions, alloying and defects weren't searched for. But for their difference, the energies are of the lower of flat and heaped, and a positive binding is a gain.", "known_errors": "This method missed our own marks against measurements. In r²SCAN+rVV10, dimers' binding on metals had a median error of 47% (0.09 eV; always guessing the measured median gives 34%), too strong in 6 of 14, with the right sign in 10 of 11 changes over 0.1 eV. Lone atoms' binding, nearly all on metals, had a median error of 26% (0.53 eV; always guessing the measured median gives 15%), too strong in 21 of 26, with the right sign in 48 of 62 changes over 0.1 eV. Whether the flat cluster of six is the lower gave the observed wetting in 50 of 59 pairs, and wrongly said 'wets' in 9 and 'does not wet' in 0, while guessing that metals alone are wetted gets 50. No nitride, silica or passivated face was among these. A search of twice the effort from another seed, on 25 random pairs of this sort, ended over 0.1 eV lower for 8 of 129 structures and as much higher for 1 (by at most 1.2 eV, or 11% of that one's binding against free atoms). It found 6 forms that the first hadn't, and missed 3. With a denser mesh (and a metal one layer thicker) or a wider sheet, the binding per atom of 12 clusters of four against free atoms moved by at most 0.09 eV (2%). Heaped less flat moved by at most 0.11 eV (10% of its mean size), but for one case whose new search missed the lowest heap, by 2.0 eV.", "doubts": ["Some of these results are doubtful; see the notes after them."], "energies_eV": {"heaped less flat, for the whole cluster (positive if flat is lower)": {"r²SCAN+rVV10": 0.22, "RPBE": 0.23, "PBEsol": 0.42}, "binding per atom, against lone adatoms": {"r²SCAN+rVV10": 1.24, "RPBE": 1.12, "PBEsol": 1.43}, "binding of the last atom, against a lone adatom": {"r²SCAN+rVV10": 1.56, "RPBE": 1.21, "PBEsol": 1.75}, "energy per atom over the bulk metal": {"r²SCAN+rVV10": 1.51, "RPBE": 1.41, "PBEsol": 1.57}, "binding per atom, against free atoms": {"r²SCAN+rVV10": 6.45, "RPBE": 5.64, "PBEsol": 7.22}, "binding against two clusters, of 4 and 2 atoms": {"r²SCAN+rVV10": 2.22, "RPBE": 2.09, "PBEsol": 2.54}, "binding against two clusters, of 3 and 3 atoms": {"r²SCAN+rVV10": 2.4, "RPBE": 2.24, "PBEsol": 2.63}}, "agreement_on_the_sign": {"heaped less flat, for the whole cluster (positive if flat is lower)": "all 3 methods agree", "binding per atom, against lone adatoms": "all 3 methods agree"}, "structures_in_r²SCAN+rVV10": {"surface_cell_ang": [[11.1, 0.0], [5.55, 9.62]], "flat": {"shape": "planar", "raised_atoms": 0, "distances_between_neighbours_ang": [2.31, 2.38, 2.4, 2.43, 2.47, 2.48, 2.58, 2.72, 2.76], "each_atom's_nearest_in_the_slab_ang": ["Pt 2.56, Pt 2.64, Pt 2.70", "Pt 2.60, Pt 2.68, Pt 2.79", "Pt 2.52, Pt 2.59, Pt 2.71", "Pt 2.55, Pt 2.61, Pt 2.76", "Pt 2.51, Pt 2.61, Pt 2.66", "Pt 2.56, Pt 2.60, Pt 2.68"], "heights_over_the_clean_slab's_highest_atom_but_H_ang": [2.14, 2.01, 2.03, 2.11, 2.02, 2.07], "largest_move_of_a_slab_atom_but_H_ang": 0.29, "bader_charge_e": 2.14, "atoms'_Hirshfeld_moments_muB": [0.1, -0.1, -0.4, 0.9, 0.1, 0.6], "moment_of_the_cell_muB": 1.0, "work_function_eV": 4.79, "binding_within_the_cluster_lifted_off_and_frozen_eV": 19.04, "binding_of_that_frozen_cluster_to_the_slab_eV": 19.67, "distance_to_its_periodic_image_ang": 6.0, "atoms_from_its_middle_ang": ["Re 1.54 2.21 0.07", "Re 0.62 0.00 -0.05", "Re -0.95 -2.28 -0.03", "Re 1.42 -2.29 0.05", "Re -0.76 2.34 -0.04", "Re -1.87 0.01 0.00"], "nearest_slab_atoms_ang": ["Pt -0.98 4.06 -1.86", "Pt -2.38 -3.33 -1.83", "Pt 0.48 -3.36 -2.06", "Pt 0.52 1.61 -2.19", "Pt -0.92 -0.87 -2.21", "Pt 2.02 -0.87 -2.06", "Pt -2.43 1.60 -1.98", "Pt 1.84 4.00 -1.85", "Pt -3.68 -0.86 -1.77", "Pt 3.31 1.56 -1.85", "Pt 3.24 -3.24 -1.80"]}, "heaped": {"shape": "three-dimensional", "raised_atoms": 1, "distances_between_neighbours_ang": [2.33, 2.39, 2.39, 2.43, 2.46, 2.46, 2.51, 2.51, 2.75, 2.75], "each_atom's_nearest_in_the_slab_ang": ["Pt 2.55, Pt 2.57, Pt 2.67", "Pt 2.55, Pt 2.57, Pt 2.67", "Pt 2.55, Pt 2.71", "Pt 2.62, Pt 2.63, Pt 2.63", "Pt 2.55, Pt 2.71", "Pt 3.97"], "heights_over_the_clean_slab's_highest_atom_but_H_ang": [2.03, 2.03, 2.17, 2.0, 2.17, 3.65], "largest_move_of_a_slab_atom_but_H_ang": 0.31, "bader_charge_e": 2.09, "atoms'_Hirshfeld_moments_muB": [0.0, 0.0, 0.8, -0.8, 0.8, 1.0], "moment_of_the_cell_muB": -1.4, "work_function_eV": 4.79, "binding_within_the_cluster_lifted_off_and_frozen_eV": 20.34, "binding_of_that_frozen_cluster_to_the_slab_eV": 18.16, "distance_to_its_periodic_image_ang": 7.1, "atoms_from_its_middle_ang": ["Re 0.87 -1.85 -0.31", "Re 2.04 0.17 -0.31", "Re 0.51 2.01 -0.17", "Re -1.73 1.00 -0.34", "Re -1.49 -1.44 -0.17", "Re -0.19 0.11 1.31"], "nearest_slab_atoms_ang": ["Pt 3.68 -0.48 -2.15", "Pt 2.25 -2.94 -2.15", "Pt -2.03 -0.50 -2.48", "Pt -0.58 2.02 -2.48", "Pt 0.83 -0.48 -2.48", "Pt -3.39 1.96 -2.13", "Pt -0.61 -2.97 -2.22", "Pt 2.27 2.01 -2.22", "Pt -3.33 -2.89 -2.03", "Pt 0.84 4.33 -2.04"]}}, "lone_adatom": {"binding_against_the_free_atom_eV": {"r²SCAN+rVV10": 5.21, "RPBE": 4.52, "PBEsol": 5.79}, "in_r²SCAN+rVV10": {"each_atom's_nearest_in_the_slab_ang": ["Pt 2.32, Pt 2.32, Pt 2.32"], "heights_over_the_clean_slab's_highest_atom_but_H_ang": [1.5], "largest_move_of_a_slab_atom_but_H_ang": 0.32, "bader_charge_e": 0.74, "atoms'_Hirshfeld_moments_muB": [1.1], "moment_of_the_cell_muB": -1.6, "work_function_eV": 5.28}}, "free_atom's_unpaired_electrons": {"r²SCAN+rVV10": 5.0, "RPBE": 5.0, "PBEsol": 5.0}, "bulk_metal_cohesive_energy_eV": {"r²SCAN+rVV10": 7.96, "RPBE": 7.04, "PBEsol": 8.79}, "clean_slab_in_r²SCAN+rVV10": {"work_function_eV": 5.83}, "other_runs": "Those of the lone adatom, the clean slab and the other references are in this pair's record of two atoms, and each smaller cluster's in its own.", "notes_on_the_results": {"doubts": ["The program questioned the state or energy of the heaped cluster of 5 in r²SCAN+rVV10 (unconfirmed_state), the flat cluster in r²SCAN+rVV10 (unconfirmed_state), the heaped cluster in r²SCAN+rVV10 (unconfirmed_state) and the clean slab in r²SCAN+rVV10 (unconfirmed_nonmagnetic_state)."]}, "run_times": ["search for a cluster's structures on the learned potential PET-MAD-S v1.6.0 (70 atoms): 745 s on 8 vCPUs (AMD EPYC).", "search for a cluster's structures on the learned potential PET-OMat-S v1.0.0 (70 atoms): 262 s on 8 vCPUs (Intel Xeon).", "r²SCAN+rVV10 points of a first look at a cluster (first steps chosen on PET-MAD-S v1.6.0, corrected to them), in the DFT code, 10 runs (70 atoms): 23 to 40 s each on one H100.", "r²SCAN+rVV10 points of a first look at a cluster (first steps chosen on PET-OMat-S v1.0.0, corrected to them), in the DFT code, 7 runs (70 atoms): 22 to 32 s each on one H100.", "r²SCAN+rVV10 points that relax a cluster (first steps chosen on PET-MAD-S v1.6.0, corrected to them), in the DFT code, 3 runs (70 atoms): 35 to 56 s each on one H100.", "r²SCAN+rVV10 points that relax a cluster (first steps chosen on PET-OMat-S v1.0.0, corrected to them), in the DFT code, 3 runs (70 atoms): 24 to 35 s each on one H100.", "r²SCAN+rVV10 points that relax a cluster, with the search for lower states (first steps chosen on PET-MAD-S v1.6.0, corrected to them), in the DFT code, 2 runs (70 atoms): 142 to 183 s each on one H100.", "r²SCAN+rVV10 points that relax a cluster, with the search for lower states (first steps chosen on PET-OMat-S v1.0.0, corrected to them), in the DFT code (70 atoms): 135 s on one H100.", "RPBE points that relax a cluster, with the search for lower states (first steps chosen on PET-MAD-S v1.6.0, corrected to them), in the DFT code (70 atoms): 82 s on one H100.", "PBEsol points that relax a cluster, with the search for lower states (first steps chosen on PET-MAD-S v1.6.0, corrected to them), in the DFT code (70 atoms): 35 s on one H100.", "r²SCAN+rVV10 single points of a cluster lifted off its slab, with the search for lower states, in the DFT code, 2 runs (6 atoms): 39 to 45 s each on one H100.", "RPBE points that relax a cluster, with the search for lower states (first steps chosen on PET-OMat-S v1.0.0, corrected to them), in the DFT code (70 atoms): 48 s on one H100.", "PBEsol points that relax a cluster, with the search for lower states (first steps chosen on PET-OMat-S v1.0.0, corrected to them), in the DFT code (70 atoms): 61 s on one H100."]}